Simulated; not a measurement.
{"formula": "Zr6NiSi2", "space_group": "P-62m", "property": "plasma frequency and Fermi velocity", "method": {"name": "r²SCAN", "program": "The DFT code and BoltzTraP2 26.3.1", "known_error": "In our tests on 28 metals, its plasma frequencies missed the measured ones by 13% in the median and were mostly too high, most of all in the magnets Fe and FeSn, at 1.7 and 2.6 times the measured."}, "notes": ["BoltzTraP2 interpolated the bands from 280 irreducible k-points. The sums over the Fermi surface are at 300 K, without spin–orbit coupling. The plasma frequency is Drude's, unscreened. All electrons are taken to have one mean free path λ, which isn't calculated. Correlations that make electrons heavier are left out."], "values": {"plasma_frequency_eV": 3.02, "rms_fermi_velocity_1e5_m_per_s": 2.67, "resistivity_times_mean_free_path_1e-16_ohm_m2": 15.3, "lowest_plasma_frequency_eV": 1.94, "highest_plasma_frequency_eV": 4.46, "resistivity_times_mean_free_path_along_best_axis_1e-16_ohm_m2": 7.34, "resistivity_times_mean_free_path_along_worst_axis_1e-16_ohm_m2": 33.8}, "structure": {"cell": {"a": 7.493, "c": 3.577}, "sites": [["Zr", "3f", 0.4129, 0, 0], ["Zr", "3g", 0.7476, 0, 0.5], ["Ni", "1a", 0, 0, 0], ["Si", "2d", "1/3", "2/3", 0.5]], "relaxed_in": "r²SCAN", "starting_structure": "a guess, made by putting other elements into a known structure and scaling its cell"}, "ground_state": {"method": "r²SCAN", "program": "dft", "energy_above_hull_meV_per_atom": 63, "magnetic_order": "none"}, "notes_on_the_results": {"notes": ["The plasma frequency is 1.94 eV in the ab plane and 4.46 along c, with a root mean square of 3.02. On their own k-mesh, these sums have 0.95 states per eV and atom at the Fermi level.", "The resistivity times λ is 33.8 × 10⁻¹⁶ Ω m² in the ab plane and 7.34 along c, with a harmonic mean of 15.3."]}, "run_times": {"this_property": ["r²SCAN single point with band energies, 2 runs (9 atoms, 297 k-points): 23 s (bands at 56 k-points) and 27 s (bands at 120 k-points) on 4 vCPUs (AMD EPYC).", "r²SCAN single point with band energies, 3 runs (9 atoms, 297 k-points): from 17 s to 20 s (both of those: bands at 320 k-points) on 16 vCPUs (AMD EPYC), summing to 54 s.", "BoltzTraP2, band interpolation and Boltzmann transport, 3 runs (9 atoms, 9 bands): from 3 s (56 irreducible k-points) to 4 s (280 irreducible k-points) on 4 vCPUs (AMD EPYC), summing to 11 s.", "Together these used 18 vCPU-minutes."]}}